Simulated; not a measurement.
{"title": "Pd dissolved in tetragonal W₂N", "series": ["Guests in tetragonal W₂N, between the sites", "Guests in tetragonal W₂N, on the N site", "Guests in tetragonal W₂N, on the W site", "Pd in conducting nitrides, between the sites", "Pd in conducting nitrides, on a metal's site", "Pd in conducting nitrides, on a non-metal's site"], "method": "Plane-wave PAW DFT in our DFT code, in a neutral periodic cell of the ideal crystal, of fixed size, at 0 K, with no zero-point energy or spin–orbit coupling. The learned potentials PET-MAD-S 1.6 and PET-OMat-S 1.0 proposed starting structures, and give none of the values. r²SCAN relaxed them with quicker settings: a 2×2×2 k-mesh, a smearing of 0.2 eV, coarser grids, larger cores for a host's late metals, and plane waves that fade out around 390 eV. r²SCAN's energies are single points at those structures, on a 6×6×6 mesh (interpolated from a coarser one) with that cutoff at 510 eV and a search for lower electronic and magnetic states, and are extrapolated from a smearing of 0.1 eV to none. PBEsol, RPBE and optB86b-vdW gave single points on the coarse mesh, with spin only where r²SCAN has moments and with those structures stretched to each one's own lattice, and take r²SCAN's correction for the mesh.", "definitions": "A solution energy is that of putting one guest atom in the crystal, and is positive where that costs energy. The guest comes from face-centred cubic Pd. A removed host atom joins its own pure element (body-centred cubic W; N₂ gas), so energies for different sites aren't for one equilibrium. A relaxation volume is by how much the defect would swell the crystal at a fixed shape (which the bulk modulus also assumes), from the cell's pressure. The strain energy is roughly what that swelling would take off the solution energy, and hasn't been taken off.", "known_errors": "These solution energies haven't been checked against measurements. In tests, a final mesh 1.6 times as dense moved 9 solution energies by 0.03 eV on average (0.9% of their size, and 0.06 eV at most). Cells of twice the size moved 15 solution energies by 0.05 eV on average (1.4% of their size, and 0.19 eV at most). VASP in our DFT code's place moved 9 solution energies by 0.01 eV on average (0.3% of their size, and 0.03 eV at most).", "doubts": ["Some of these results are doubtful; see the notes after them."], "host": {"name": "tetragonal W₂N", "structure": "β-Mo₂N type, which is rock salt with ordered vacancies on half the nitrogen sites", "space_group": "I4_1/amd (141)", "r²SCAN lattice constants, Å": [4.288, 4.288, 7.86], "r²SCAN bulk modulus, GPa": 364, "supercell": "96 sites, at least 11.63 Å from their images", "formation energy, eV per atom": {"r²SCAN": -0.11, "PBEsol": -0.22, "RPBE": 0.06, "optB86b-vdW": -0.2}, "r²SCAN mean Bader charges, e": {"W": 0.84, "N": -1.68}}, "sites": {"on the W site": {"solution energy, eV": {"against pure W": {"r²SCAN": 0.38, "PBEsol": 0.47, "RPBE": 0.23, "optB86b-vdW": 0.42}}, "agreement": "r²SCAN, PBEsol, RPBE and optB86b-vdW put it from 0.23 to 0.47 eV, a spread of 63% of r²SCAN's value.", "in r²SCAN": {"guest's nearest atoms' distances, Å": {"N": [2.35, 2.35, 2.76], "W": [2.62, 2.62, 2.69, 2.69]}, "guest's Bader charge, e": -0.37, "guest's Bader volume, Å³": 15.4, "guest's moment, μB": 0.0, "relaxation volume, Å³": 3.4, "those distances in the perfect crystal, Å": {"N": [2.11, 2.15, 2.15], "W": [2.72, 2.72]}, "guest's distance from the site, Å": 0.53, "largest move of a host atom, Å": 0.2, "strain energy of the fixed cell, eV": 0.01, "atoms around the guest (x y z from it, Å)": "N 0.00 -2.25 -0.68; N 0.00 2.25 -0.68; W 2.33 0.00 1.20; W -2.34 0.00 1.20; W 0.00 2.27 1.44; W 0.00 -2.27 1.44; N 0.00 0.00 -2.76; W 0.00 0.00 3.13; W 2.11 -2.18 -0.84; W 2.11 2.18 -0.84; W -2.12 -2.18 -0.84; W -2.12 2.18 -0.84; W 2.10 0.00 -2.45; W -2.11 0.00 -2.45; N 2.13 -2.12 1.26; N 2.13 2.12 1.26; N -2.13 -2.12 1.26; N -2.13 2.12 1.26; W 0.00 2.09 -2.76; W 0.00 -2.09 -2.76"}}, "on the N site": {"solution energy, eV": {"against pure N": {"r²SCAN": 6.52, "PBEsol": 6.47, "RPBE": 5.47, "optB86b-vdW": 6.35}}, "agreement": "r²SCAN, PBEsol, RPBE and optB86b-vdW put it from 5.47 to 6.52 eV, a spread of 16% of r²SCAN's value.", "in r²SCAN": {"guest's nearest atoms' distances, Å": {"W": [2.28, 2.36, 2.43, 2.44, 2.55, 2.66], "N": [2.84, 2.85, 2.89]}, "guest's Bader charge, e": -1.04, "guest's Bader volume, Å³": 14.8, "guest's moment, μB": 0.0, "relaxation volume, Å³": 17.6, "those distances in the perfect crystal, Å": {"W": [2.11, 2.11, 2.15, 2.15, 2.15, 2.15]}, "guest's distance from the site, Å": 0.5, "largest move of a host atom, Å": 0.62, "strain energy of the fixed cell, eV": 0.3, "atoms around the guest (x y z from it, Å)": "W 2.25 0.01 -0.38; W -0.61 0.01 2.28; W -0.58 -2.35 -0.28; W -0.58 2.35 -0.28; W -0.49 0.01 -2.50; W -2.65 0.00 -0.18; N -0.45 -2.10 1.86; N -0.45 2.11 1.86; N 1.65 0.01 -2.37; W 1.67 -2.05 1.49; W 1.67 2.06 1.49; W 1.62 -2.10 -2.02; W 1.62 2.12 -2.02; N -2.58 0.00 -2.30"}}, "added, as an interstitial": {"solution energy, eV": {"r²SCAN": 5.63, "PBEsol": 5.24, "RPBE": 5.06, "optB86b-vdW": 5.14}, "agreement": "r²SCAN, PBEsol, RPBE and optB86b-vdW put it from 5.06 to 5.63 eV, a spread of 10% of r²SCAN's value.", "in r²SCAN": {"form": "The guest lies off the sites, 1.83 Å from the nearest.", "guest's nearest atoms' distances, Å": {"W": [2.33, 2.33, 2.4, 2.4, 2.54, 2.54], "N": [2.81, 2.84, 2.84, 2.99, 2.99, 2.99, 2.99]}, "guest's Bader charge, e": -0.89, "guest's Bader volume, Å³": 14.7, "guest's moment, μB": 0.0, "relaxation volume, Å³": 22.9, "atoms around the guest (x y z from it, Å)": "W -0.17 -0.42 2.29; W -0.42 -0.17 -2.29; W -0.14 2.39 0.07; W 2.39 -0.14 -0.07; W -2.53 -0.14 -0.16; W -0.14 -2.53 0.16; N 1.99 1.99 0.00; N -0.15 1.96 -2.05; N 1.96 -0.15 2.05; N 2.00 -2.23 -0.03; N -2.23 2.00 0.03; N -0.14 -2.25 -1.97; N -2.25 -0.14 1.97; N -2.24 -2.24 0.00", "strain energy of the fixed cell, eV": 0.51}}}, "notes_on_the_results": {"doubts": ["In r²SCAN this ideal crystal would gain by forming vacancies at any chemical potentials, so a real one probably differs from it, and nothing is given for an equilibrium.", "With the quicker settings r²SCAN also found a structure 0.46 eV under the lowest interstitial, in which the defect has come apart or disordered the host. It isn't counted."]}, "run_times": ["r²SCAN relaxation of the perfect supercell, in our DFT code (96 atoms): 58 s on 16 vCPUs (AMD EPYC).", "r²SCAN single points at the full cutoff, on the fine mesh with a search for lower electronic states, and on the coarse mesh, in our DFT code, 7 runs (96 to 97 atoms): 834 to 4,054 s each on 16 vCPUs (AMD EPYC, Intel Xeon).", "single points in PBEsol, RPBE, optB86b-vdW, in our DFT code, 4 runs (96 to 97 atoms): 110 to 737 s each on 8 vCPUs (AMD EPYC, AMD EPYC 9755, Intel Xeon).", "relaxations of a reference crystal or molecule in each functional, in our DFT code, 8 runs (1 to 6 atoms): 8 to 37 s each on 8 vCPUs (AMD EPYC, Intel Xeon).", "a search for single sites' forms with the learned potential PET-MAD-S 1.6, which only proposes structures, 2 runs (96 atoms): 65 to 111 s each on 4 vCPUs (Intel Xeon).", "r²SCAN relaxations of one site, in our DFT code, 2 runs (96 atoms): 119 to 180 s each on 8 vCPUs (AMD EPYC, Intel Xeon).", "a search for forms and paths with the learned potential PET-MAD-S 1.6, which only proposes structures, 2 runs (97 atoms): 1,867 to 3,639 s each on 8 vCPUs (AMD EPYC).", "a stretch of the search for the lowest path, which is many r²SCAN relaxations and elastic bands, in our DFT code, 7 runs (97 atoms): 1,747 to 3,329 s each on 16 vCPUs (Intel Xeon)."]}